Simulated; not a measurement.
{"series": "Clusters of 5 atoms on bare TaC(100)", "what_changes": "the metal", "about": "These values are gathered from the members' own records, and the series may have further members that aren't given here. A pair of members is compared in the methods that have both. The methods disagree on it if two put it in opposite orders, each by more than any stated margin, and it's otherwise too close to tell if one is within that margin. Signs are counted likewise. A percentage is null where the mean size is within the margin. Agreement between methods doesn't show that they're right.", "quantities": [{"quantity": "heaped less flat, for the whole cluster (positive if flat is lower), in eV", "methods_and_checks": ["Slab DFT in our DFT code, on the lowest flat and heaped clusters that a search with learned potentials and DFT found. Each semilocal method relaxed those, and any hybrid's or VASP's values are single points. A positive binding is a gain. One that breaks or much stretches a bond of the slab counts as reacted, and is used only where no other was found, or where most clusters react. A cluster is heaped if an atom sits on top of others, or stands over 1.2 Å above one and clearly further from the slab, so an upright one counts. Any other is called flat, and can be tilted, puckered or even three-dimensional. Either may be a saddle. This method missed our own marks against measurements. In r²SCAN+rVV10, dimers' binding on metals had a median error of 47% (0.09 eV; always guessing the measured median gives 34%), too strong in 6 of 14, with the right sign in 10 of 11 changes over 0.1 eV. Lone atoms' binding, nearly all on metals, had a median error of 26% (0.53 eV; always guessing the measured median gives 15%), too strong in 21 of 26, with the right sign in 48 of 62 changes over 0.1 eV. Whether the flat cluster of six is the lower gave the observed wetting in 50 of 59 pairs, and wrongly said 'wets' in 9 and 'does not wet' in 0, while guessing that metals alone are wetted gets 50. No nitride, silica or passivated face was among these. The search can miss a form's lowest cluster, and the slab, its mesh or a sheet's cell can be too small. A search of twice the effort from another seed, on 25 random pairs whose surface mostly stays intact, ended over 0.1 eV lower for 8 of 129 structures and as much higher for 1 (by at most 1.2 eV, or 11% of that one's binding against free atoms). It found 6 forms that the first hadn't, and missed 3. With a denser mesh (and a metal one layer thicker) or a wider sheet, the binding per atom of 12 clusters of four against free atoms moved by at most 0.09 eV (2%). Heaped less flat moved by at most 0.11 eV (10% of its mean size), but for one case whose new search missed the lowest heap, by 2.0 eV."], "members": [{"member": "Ag", "r²SCAN+rVV10": 0.05, "RPBE": -0.08, "PBEsol": 0.02}, {"member": "Al", "note": "Its own record lists doubts.", "r²SCAN+rVV10": 0.03, "RPBE": -0.13, "PBEsol": 0.03}, {"member": "Au", "note": "Its own record lists doubts.", "r²SCAN+rVV10": 0.06, "RPBE": 0.6, "PBEsol": -0.45}, {"member": "Bi", "r²SCAN+rVV10": 0.03, "RPBE": -0.23, "PBEsol": -0.26}, {"member": "Co", "note": "Its own record lists doubts.", "r²SCAN+rVV10": -0.22, "RPBE": -0.44}, {"member": "Cu", "r²SCAN+rVV10": -0.12, "RPBE": -0.17, "PBEsol": -0.09}, {"member": "Fe", "r²SCAN+rVV10": -0.16, "RPBE": -0.25}, {"member": "In", "r²SCAN+rVV10": 0.33, "RPBE": 0.22, "PBEsol": 0.27}, {"member": "Ir", "note": "Its own record lists doubts.", "r²SCAN+rVV10": -0.27, "RPBE": -0.47, "PBEsol": -0.46}, {"member": "Mg", "note": "Its own record lists doubts.", "r²SCAN+rVV10": 0.68, "RPBE": 0.34, "PBEsol": 0.61}, {"member": "Mn", "r²SCAN+rVV10": -0.04, "RPBE": -0.28, "PBEsol": -0.04}, {"member": "Mo", "r²SCAN+rVV10": -0.16, "RPBE": -0.34, "PBEsol": -0.16}, {"member": "Nb", "note": "Its own record lists doubts.", "r²SCAN+rVV10": -0.01, "RPBE": -0.15, "PBEsol": -0.03}, {"member": "Ni", "r²SCAN+rVV10": 0.11, "RPBE": -0.02}, {"member": "Pd", "note": "Its own record lists doubts.", "r²SCAN+rVV10": -0.06, "RPBE": -0.2, "PBEsol": -0.02}, {"member": "Pt", "note": "Its own record lists doubts.", "r²SCAN+rVV10": -0.28, "RPBE": -0.47, "PBEsol": -0.2}, {"member": "Re", "r²SCAN+rVV10": -0.72, "RPBE": -0.81, "PBEsol": -0.58}, {"member": "Rh", "note": "Its own record lists doubts.", "r²SCAN+rVV10": 0.19, "RPBE": 0.03, "PBEsol": 0.18}, {"member": "Ru", "r²SCAN+rVV10": -0.25, "RPBE": -0.3, "PBEsol": -0.01}, {"member": "Sb", "r²SCAN+rVV10": 0.53, "RPBE": 0.33, "PBEsol": 0.17}, {"member": "Sn", "note": "Its own record lists doubts.", "r²SCAN+rVV10": 0.63, "RPBE": 0.58, "PBEsol": 0.75}, {"member": "Ta", "note": "Its own record lists doubts.", "r²SCAN+rVV10": -0.04, "RPBE": -0.12, "PBEsol": 0.03}, {"member": "Ti", "r²SCAN+rVV10": 0.49, "RPBE": 0.13, "PBEsol": 0.03}, {"member": "W", "note": "Its own record lists doubts.", "r²SCAN+rVV10": -0.56, "RPBE": -0.72, "PBEsol": -0.52}, {"member": "Zn", "note": "Its own record lists doubts.", "r²SCAN+rVV10": -0.19, "RPBE": -0.06, "PBEsol": -0.21}], "agreement": {"margin": 0.05, "RPBE against r²SCAN+rVV10": {"on_each_member's_sign": {"agree": 17, "disagree": 0, "too_close_to_tell": 8}, "on_each_pair's_order": {"agree": 236, "disagree": 16, "too_close_to_tell": 48}, "mean_difference": -0.122, "mean_absolute_difference_as_percent_of_the_mean_size": 70.9, "mean_absolute_difference_in_changes_between_members_as_percent_of_their_mean_size": 41.6}, "PBEsol against r²SCAN+rVV10": {"on_each_member's_sign": {"agree": 12, "disagree": 1, "too_close_to_tell": 9}, "on_each_pair's_order": {"agree": 166, "disagree": 22, "too_close_to_tell": 43}, "mean_difference": -0.0573, "mean_absolute_difference_as_percent_of_the_mean_size": 48.6, "mean_absolute_difference_in_changes_between_members_as_percent_of_their_mean_size": 50.6}}}, {"quantity": "binding per atom, against lone adatoms, in eV", "methods_and_checks": ["Slab DFT in our DFT code, on the lowest flat and heaped clusters that a search with learned potentials and DFT found. Each semilocal method relaxed those, and any hybrid's or VASP's values are single points. A positive binding is a gain. One that breaks or much stretches a bond of the slab counts as reacted, and is used only where no other was found, or where most clusters react. A cluster is heaped if an atom sits on top of others, or stands over 1.2 Å above one and clearly further from the slab, so an upright one counts. Any other is called flat, and can be tilted, puckered or even three-dimensional. Either may be a saddle. This method missed our own marks against measurements. In r²SCAN+rVV10, dimers' binding on metals had a median error of 47% (0.09 eV; always guessing the measured median gives 34%), too strong in 6 of 14, with the right sign in 10 of 11 changes over 0.1 eV. Lone atoms' binding, nearly all on metals, had a median error of 26% (0.53 eV; always guessing the measured median gives 15%), too strong in 21 of 26, with the right sign in 48 of 62 changes over 0.1 eV. Whether the flat cluster of six is the lower gave the observed wetting in 50 of 59 pairs, and wrongly said 'wets' in 9 and 'does not wet' in 0, while guessing that metals alone are wetted gets 50. No nitride, silica or passivated face was among these. The search can miss a form's lowest cluster, and the slab, its mesh or a sheet's cell can be too small. A search of twice the effort from another seed, on 25 random pairs whose surface mostly stays intact, ended over 0.1 eV lower for 8 of 129 structures and as much higher for 1 (by at most 1.2 eV, or 11% of that one's binding against free atoms). It found 6 forms that the first hadn't, and missed 3. With a denser mesh (and a metal one layer thicker) or a wider sheet, the binding per atom of 12 clusters of four against free atoms moved by at most 0.09 eV (2%). Heaped less flat moved by at most 0.11 eV (10% of its mean size), but for one case whose new search missed the lowest heap, by 2.0 eV."], "members": [{"member": "Ag", "r²SCAN+rVV10": 0.64, "RPBE": 0.4, "PBEsol": 0.63}, {"member": "Al", "note": "Its own record lists doubts.", "r²SCAN+rVV10": 0.29, "RPBE": 0.33, "PBEsol": 0.32}, {"member": "Au", "note": "Its own record lists doubts.", "r²SCAN+rVV10": 0.31, "RPBE": 0.18, "PBEsol": 0.39}, {"member": "Bi", "r²SCAN+rVV10": -0.18, "RPBE": -0.07, "PBEsol": -0.14}, {"member": "Co", "note": "Its own record lists doubts.", "r²SCAN+rVV10": 0.99, "RPBE": 0.9}, {"member": "Cu", "r²SCAN+rVV10": 0.84, "RPBE": 0.69, "PBEsol": 0.79}, {"member": "Fe", "r²SCAN+rVV10": 0.73, "RPBE": 0.82}, {"member": "In", "r²SCAN+rVV10": 0.34, "RPBE": 0.31, "PBEsol": 0.34}, {"member": "Ir", "note": "Its own record lists doubts.", "r²SCAN+rVV10": 0.82, "RPBE": 0.69, "PBEsol": 0.84}, {"member": "Mg", "note": "Its own record lists doubts.", "r²SCAN+rVV10": 0.61, "RPBE": 0.56, "PBEsol": 0.56}, {"member": "Mn", "r²SCAN+rVV10": 0.77, "RPBE": 0.84, "PBEsol": 0.97}, {"member": "Mo", "r²SCAN+rVV10": 1.55, "RPBE": 1.58, "PBEsol": 1.76}, {"member": "Nb", "note": "Its own record lists doubts.", "r²SCAN+rVV10": 1.43, "RPBE": 1.45, "PBEsol": 1.59}, {"member": "Ni", "r²SCAN+rVV10": 0.78, "RPBE": 0.66}, {"member": "Pd", "note": "Its own record lists doubts.", "r²SCAN+rVV10": 0.51, "RPBE": 0.39, "PBEsol": 0.52}, {"member": "Pt", "note": "Its own record lists doubts.", "r²SCAN+rVV10": 0.58, "RPBE": 0.45, "PBEsol": 0.61}, {"member": "Re", "r²SCAN+rVV10": 1.95, "RPBE": 1.89, "PBEsol": 2.05}, {"member": "Rh", "note": "Its own record lists doubts.", "r²SCAN+rVV10": 0.49, "RPBE": 0.36, "PBEsol": 0.51}, {"member": "Ru", "r²SCAN+rVV10": 0.83, "RPBE": 0.7, "PBEsol": 0.84}, {"member": "Sb", "r²SCAN+rVV10": -0.27, "RPBE": -0.17, "PBEsol": -0.28}, {"member": "Sn", "note": "Its own record lists doubts.", "r²SCAN+rVV10": -0.01, "RPBE": 0.04, "PBEsol": 0.07}, {"member": "Ta", "note": "Its own record lists doubts.", "r²SCAN+rVV10": 1.67, "RPBE": 1.65, "PBEsol": 1.79}, {"member": "Ti", "r²SCAN+rVV10": 0.89, "RPBE": 0.9, "PBEsol": 0.99}, {"member": "W", "note": "Its own record lists doubts.", "r²SCAN+rVV10": 2.13, "RPBE": 2.05, "PBEsol": 2.2}, {"member": "Zn", "note": "Its own record lists doubts.", "r²SCAN+rVV10": 0.6, "RPBE": 0.34, "PBEsol": 0.58}], "agreement": {"margin": 0.04, "RPBE against r²SCAN+rVV10": {"on_each_member's_sign": {"agree": 24, "disagree": 0, "too_close_to_tell": 1}, "on_each_pair's_order": {"agree": 267, "disagree": 9, "too_close_to_tell": 24}, "mean_difference": -0.054, "mean_absolute_difference_as_percent_of_the_mean_size": 11.8, "mean_absolute_difference_in_changes_between_members_as_percent_of_their_mean_size": 17.7}, "PBEsol against r²SCAN+rVV10": {"on_each_member's_sign": {"agree": 21, "disagree": 0, "too_close_to_tell": 1}, "on_each_pair's_order": {"agree": 212, "disagree": 3, "too_close_to_tell": 16}, "mean_difference": 0.0518, "mean_absolute_difference_as_percent_of_the_mean_size": 8.0, "mean_absolute_difference_in_changes_between_members_as_percent_of_their_mean_size": 11.5}}}, {"quantity": "energy per atom over the bulk metal, in eV", "methods_and_checks": ["Slab DFT in our DFT code, on the lowest flat and heaped clusters that a search with learned potentials and DFT found. Each semilocal method relaxed those, and any hybrid's or VASP's values are single points. A positive binding is a gain. One that breaks or much stretches a bond of the slab counts as reacted, and is used only where no other was found, or where most clusters react. A cluster is heaped if an atom sits on top of others, or stands over 1.2 Å above one and clearly further from the slab, so an upright one counts. Any other is called flat, and can be tilted, puckered or even three-dimensional. Either may be a saddle. This method missed our own marks against measurements. In r²SCAN+rVV10, dimers' binding on metals had a median error of 47% (0.09 eV; always guessing the measured median gives 34%), too strong in 6 of 14, with the right sign in 10 of 11 changes over 0.1 eV. Lone atoms' binding, nearly all on metals, had a median error of 26% (0.53 eV; always guessing the measured median gives 15%), too strong in 21 of 26, with the right sign in 48 of 62 changes over 0.1 eV. Whether the flat cluster of six is the lower gave the observed wetting in 50 of 59 pairs, and wrongly said 'wets' in 9 and 'does not wet' in 0, while guessing that metals alone are wetted gets 50. No nitride, silica or passivated face was among these. The search can miss a form's lowest cluster, and the slab, its mesh or a sheet's cell can be too small. A search of twice the effort from another seed, on 25 random pairs whose surface mostly stays intact, ended over 0.1 eV lower for 8 of 129 structures and as much higher for 1 (by at most 1.2 eV, or 11% of that one's binding against free atoms). It found 6 forms that the first hadn't, and missed 3. With a denser mesh (and a metal one layer thicker) or a wider sheet, the binding per atom of 12 clusters of four against free atoms moved by at most 0.09 eV (2%). Heaped less flat moved by at most 0.11 eV (10% of its mean size), but for one case whose new search missed the lowest heap, by 2.0 eV."], "members": [{"member": "Ag", "r²SCAN+rVV10": 0.71, "RPBE": 0.45, "PBEsol": 0.64}, {"member": "Al", "note": "Its own record lists doubts.", "r²SCAN+rVV10": 0.1, "RPBE": 0.17, "PBEsol": 0.11}, {"member": "Au", "note": "Its own record lists doubts.", "r²SCAN+rVV10": 0.59, "RPBE": 0.2, "PBEsol": 0.52}, {"member": "Co", "note": "Its own record lists doubts.", "r²SCAN+rVV10": 0.92, "RPBE": 0.79}, {"member": "Cu", "r²SCAN+rVV10": 0.74, "RPBE": 0.59, "PBEsol": 0.67}, {"member": "Fe", "r²SCAN+rVV10": 0.97, "RPBE": 0.84}, {"member": "Ir", "note": "Its own record lists doubts.", "r²SCAN+rVV10": 1.08, "RPBE": 0.85, "PBEsol": 1.07}, {"member": "Mg", "note": "Its own record lists doubts.", "r²SCAN+rVV10": -0.07, "RPBE": 0.11, "PBEsol": -0.06}, {"member": "Mo", "r²SCAN+rVV10": 1.44, "RPBE": 1.27, "PBEsol": 1.37}, {"member": "Nb", "note": "Its own record lists doubts.", "r²SCAN+rVV10": 1.0, "RPBE": 0.98, "PBEsol": 1.03}, {"member": "Ni", "r²SCAN+rVV10": 0.67, "RPBE": 0.48}, {"member": "Pd", "note": "Its own record lists doubts.", "r²SCAN+rVV10": 0.3, "RPBE": 0.07, "PBEsol": 0.21}, {"member": "Pt", "note": "Its own record lists doubts.", "r²SCAN+rVV10": 0.46, "RPBE": 0.23, "PBEsol": 0.41}, {"member": "Re", "r²SCAN+rVV10": 1.69, "RPBE": 1.52, "PBEsol": 1.67}, {"member": "Rh", "note": "Its own record lists doubts.", "r²SCAN+rVV10": 0.57, "RPBE": 0.39, "PBEsol": 0.56}, {"member": "Ru", "r²SCAN+rVV10": 1.23, "RPBE": 1.05, "PBEsol": 1.27}, {"member": "Ta", "note": "Its own record lists doubts.", "r²SCAN+rVV10": 1.4, "RPBE": 1.34, "PBEsol": 1.37}, {"member": "Ti", "r²SCAN+rVV10": 0.42, "RPBE": 0.56, "PBEsol": 0.5}, {"member": "W", "note": "Its own record lists doubts.", "r²SCAN+rVV10": 1.94, "RPBE": 1.73, "PBEsol": 1.81}, {"member": "Zn", "note": "Its own record lists doubts.", "r²SCAN+rVV10": 0.38, "RPBE": 0.31, "PBEsol": 0.35}], "agreement": {"margin": 0.04, "RPBE against r²SCAN+rVV10": {"on_each_member's_sign": {"agree": 19, "disagree": 1}, "on_each_pair's_order": {"agree": 170, "disagree": 8, "too_close_to_tell": 12}, "mean_difference": -0.13, "mean_absolute_difference_as_percent_of_the_mean_size": 20.3, "mean_absolute_difference_in_changes_between_members_as_percent_of_their_mean_size": 24.8}, "PBEsol against r²SCAN+rVV10": {"on_each_member's_sign": {"agree": 17, "disagree": 0}, "on_each_pair's_order": {"agree": 129, "disagree": 0, "too_close_to_tell": 7}, "mean_difference": -0.0282, "mean_absolute_difference_as_percent_of_the_mean_size": 5.8, "mean_absolute_difference_in_changes_between_members_as_percent_of_their_mean_size": 9.2}}}]}